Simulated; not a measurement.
{"formula": "Ca3Mg12Rh4", "space_group": "P6_3/mmc", "property": "orbital make-up of the electronic states", "method": {"name": "r²SCAN, with Löwdin's projections of the states", "program": "our DFT code", "known_error": "In our tests on 61 crystals, our DFT code and VASP agreed within 0.05 eV on a centre and 1 point on a share nine times in ten, but another choice of orbitals often changes a share by 10 to 60% of itself, and typically moves a centre by 0.1 eV, or by 0.3 for an early metal's d and 0.7 for a metal's p."}, "notes": ["Our DFT code projects the states on free atoms' orbitals, made orthogonal by Löwdin's method, and our own script averages over energy, so counts and shares are approximate.", "A shell's centre is the mean energy of the middle 80% of its filled states, over all its element's atoms, and its marks are the means around their 10% and 90% points. Its count includes its share of the bonds, so a formally empty shell has one too.", "Energies are from the Fermi level, and states are counted down to −12 eV. A shell may have gaps between its marks, so its centre is a mean and needn't be a level. Weight in a distant band can pull a mark far out, and the centre too.", "Densities of states are of both spins, and are converged to about 5%, except beside narrow peaks and in dips. Those at the Fermi level are averaged over about 0.1 eV, so beside a steep edge they take in its tail.", "The empty d shell of Ca is projected on for the shares, and not for the counts.", "The d shell of Ca is wide enough to take in part of the neighbours' states, so its weight at the Fermi level can be too high."], "caution": "Some of these results are doubtful; see the notes after them.", "values": {"filled_shells": {"Rh 4d": {"electrons_per_atom": 9.0, "centre_eV": -2.04, "lower_mark_eV": -2.9, "upper_mark_eV": -1.2}}, "states_at_the_fermi_level_per_eV_per_atom": 0.47, "mean_states_per_eV_per_atom_in_ranges_from_the_fermi_level": {"−1.5 to 0 eV": 0.46, "−0.3 to 0 eV": 0.49, "0 to 0.3 eV": 0.53, "0 to 1.5 eV": 0.5}, "shares_at_the_fermi_level_percent": {"Rh 4d": 19, "Ca 3d": 19, "the rest": 63}, "states_at_the_fermi_level_per_eV_per_atom_of_its_element": {"Ca 3d": 0.56, "Rh 4d": 0.42}}, "structure": {"cell": {"a": 9.505, "c": 10.087}, "sites": [["Ca", "6h", 0.1985, 0.397, 0.25], ["Mg", "2b", 0, 0, 0.25], ["Mg", "4f", "1/3", "2/3", 0.0001], ["Mg", "6h", 0.5552, 0.1104, 0.25], ["Mg", "12k", 0.1595, 0.319, 0.5694], ["Rh", "2a", 0, 0, 0], ["Rh", "6g", 0.5, 0, 0]], "relaxed_in": "r²SCAN", "starting_structure": "a guess, made by putting other elements into another crystal's structure, and relaxing or resizing it with learned potentials"}, "ground_state": {"method": "r²SCAN", "program": "our DFT code", "energy_above_hull_meV_per_atom": 8, "magnetic_order": "none"}, "notes_on_the_results": {"notes": ["Within 1.5 eV of the Fermi level the density of states, per eV and atom and averaged over about 0.1 eV, is highest (1.06) at the lower end of that range. Within 1.5 eV of the Fermi level it is lowest (0.23) at the upper end of that range.", "The rest of the states lies in shells that aren't named, such as most elements' outer s, or in no orbital, as between the atoms. At the Fermi level it is so large that the named shells are a poor description. Most metals' empty p shells aren't projected on, so their neighbours' counts and shares take in part of that weight."]}, "run_times": {"this_property": ["Our DFT code, r²SCAN single point with density of states, 2 runs (38 atoms, 100 k-points, 448-point k-mesh for the density of states): 2.1 to 2.3 min each on 16 vCPUs (Intel Xeon).", "Of these, the runs added for the analysis of the shells (methods run: r²SCAN) used 34 vCPU-minutes.", "Of these, the runs added for the analysis of the Fermi level (methods run: r²SCAN) used 37 vCPU-minutes.", "A calculation may also rest on runs that weren't added for it."]}}